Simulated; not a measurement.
{"material": "Pm-3m SrMg(111) on Pa-3 MgTe₂(100)", "family": "metals on semiconductors and insulators", "design": {"substrate": "MgTe2", "film": "SrMg", "fit": 1}, "method": "One abrupt interface between two stoichiometric slabs in vacuum, at 0 K, with the film strained to the substrate. Indices are on the axes of each space group's standard setting. Each crystal was relaxed beforehand in r²SCAN+rVV10 in VASP. The learned potential PET-MAD ranked its faces and endings, and with D3 chose the arrangement, and but for magnetic metals and some other magnets set the film's thinning and inner displacements and each slab's far face, which DFT holds as they are. r²SCAN+rVV10 in our DFT code (PAW, 480 eV, dipole correction) relaxed up to 6 Å on each side of the interface, and the same atoms of each slab alone, for up to three pairs of endings. The values are those of the pair with the highest work of separation less the cost of its two cuts, which is the potential's less what the bare slabs gain in DFT. Band edges are those of the unstrained bulk crystals in HSE06, plus any spin–orbit shift from r²SCAN in VASP, lined up by the atoms' potentials in each slab's middle, and followed to the interface along any field there.", "check_against_measurements": {"summary": "The barriers were compared with published measurements on 249 pairs, whatever face was measured and with a pair's two barriers related by its measured gap, and were 0.45 eV off for electrons and 0.53 for holes (root mean square), with the largest misses on wide gaps. Their differences between two substrates under one metal beat predicting none, though for electrons only narrowly without the gaps of over 5 eV, but those between two metals on one substrate didn't: they were 0.44 eV off against 0.38, though 70% of those measured at 0.2 eV or more had the right sign. The works were compared with those of 62 pairs, mostly from liquid drops on ceramics or glass and then raised by 28% (the median by which the solid metals' calculated surface energies exceed their liquids' measured surface tensions), and were 0.76 J/m² too high on average, most of all on nitrides, SiC and diamond, and their differences were worse than predicting none (1.04 against 0.54 J/m²). The dipole is unchecked. Where two metals' barriers were calculated to differ by 0.65 eV or more, the measured difference was typically a third of that, so a ranking of metals is the calculation's, and may not hold in real contacts. The 25 electron barriers that were calculated at 0.6 eV or less, with 1.5 eV or more for holes, were 0.5 eV too low on average. About a fifth of the library was added after this comparison: most of its magnets, ordered alloys and semimetals, every crystal of over 24 atoms, and those with Pr, Nd or a noble gas. Eleven electron barriers with those metals, seven of them Cr's, were then 0.77 eV off, or 0.43 without Cr on BN, which was 2.2 eV too low. Three more were stopped unfinished.", "properties": {"electron barrier": {"bar": "missed, with an error in a change of substrate of 0.63 eV, against a bar of 0.40 and 1.31 for predicting no change", "least_change_taken_as_resolved": "0.65 eV"}, "hole barrier": {"bar": "missed, with an error in a change of substrate of 0.80 eV, against a bar of 0.40 and 1.71 for predicting no change", "least_change_taken_as_resolved": "0.8 eV"}}, "failed": {"a barrier's change between two metals on one substrate": "an error of 0.44 eV, against a bar of 0.40 and 0.38 for predicting no change", "work of separation": "an error in a change of 1.04 J/m², against a bar of 0.45 and 0.54 for predicting no change"}}, "known_limit": "Against measurements of liquid metals on crystals with a gap, this method's works of separation did worse than predicting no change. They are those of ideal, clean faces, and can be many times the measured ones, above all on diamond, SiC and nitrides.", "warnings": ["Nothing tests how far the two crystals would react in time, or whether this interface could be grown. Other faces, endings or oxygen contents can give very different values."], "caution": "Some of these results are doubtful; see the notes after them.", "substrate": {"formula": "MgTe2", "space_group": "Pa-3", "lattice_lengths_A": [7.043, 7.043, 7.043], "face": "(100)", "cells_in_the_ending": 1, "outer_planes_before_relaxing": "Te₂, Mg₂ at 0.8 Å, Te₂ at 1.6 Å", "on_the_relaxed_bare_face": "each element's outermost atom lies at a depth of 0.0 Å for Te and 1.1 Å for Mg", "hse06_gap_eV": 1.74, "r2scan_rvv10_gap_without_spin_orbit_coupling_eV": 1.33, "spin_orbit_coupling_included": true, "bare_ionisation_energy_eV": 5.52, "bare_electron_affinity_eV": 3.77}, "film": {"formula": "SrMg", "space_group": "Pm-3m", "lattice_lengths_A": [4.179, 4.179, 4.179], "face": "(111)", "cells_in_the_ending": 1, "outer_planes_before_relaxing": "Sr, Mg at 1.2 Å, Sr at 2.4 Å", "on_the_relaxed_bare_face": "each element's outermost atom lies at a depth of 0.0 Å for Sr and 1.4 Å for Mg", "note": "The lattice lengths are the unstrained crystal's, and the bare levels the strained film's.", "bare_work_function_eV": 2.48}, "fit": "5 cells of SrMg(111) on 3 of MgTe₂(100), with [1-21] along [011], in 148.8 Å² and 176 atoms; the film is strained by +1.1% and −2.7% in the plane and +0.2% along its normal", "values": {"electron_barrier_eV": 0.69, "hole_barrier_eV": 1.06, "work_of_separation_J_per_m2": 2.49, "shortest_distance_across_A": 2.85, "interface_dipole_eV": -1.98}, "standard_errors": {}, "definitions": {"electron_barrier_eV": "The substrate's conduction edge less the Fermi level.", "hole_barrier_eV": "The Fermi level less the substrate's valence edge.", "work_of_separation_J_per_m2": "The energy to part the interface into two relaxed slabs, with the film still strained.", "shortest_distance_across_A": "The shortest distance between an atom of the substrate and one of the film.", "interface_dipole_eV": "How far joining raises the film's levels against the substrate's, from where a common vacuum level puts them."}, "search": ["the learned potential PET-MAD, with D3's dispersion, relaxed 32 placings of 2 pairs of endings, and has a work of separation of 2.54 J/m² for this one", "MgTe₂ ends, before relaxing and in one cell of its face, in Te₂, Mg₂ at 0.8 Å, Te₂ at 1.6 Å", "SrMg ends, before relaxing and in one cell of its face, in Sr, Mg at 1.2 Å, Sr at 2.4 Å"], "other_endings": ["in the same DFT with SrMg ending in Mg, Sr at 1.2 Å, Mg at 2.4 Å, which ranks 0.44 J/m² behind: electron barrier 0.15 eV, hole barrier 1.60 eV, dipole −0.94 eV and work of separation 2.04 J/m², with a bare work function of 2.98 eV for SrMg and Mg–Te nearest across (its joined cell's furthest atom, of Te, moved 3.40 Å; less sure, for charge in r²SCAN's own bands, a rearranged joined cell, a rearranged bare slab, the start of a reaction or of mixing and a slab that may have changed form)"], "bonding": "shortest distance across 2.85 Å (Mg–Te, the film's atom first); contacts within 1.17 times their covalent radii and 0.7 Å of both atoms' shortest: Mg–Te 4.0 per nm² at 2.85–3.14 Å, Sr–Te 18.1 per nm² at 3.14–3.63 Å, Sr–Mg 0.7 per nm² at 3.83 Å", "structure": {"cell_A": [[7.043, 7.043, 0.0], [-14.086, 7.043, 0.0], [0.0, 0.0, 50.4]], "symbols": "Te Te Mg Mg Te Te Te Te Mg Mg Te Te Te Te Mg Mg Te Te Te Te Mg Mg Te Te Te Te Mg Mg Te Te Te Te Mg Mg Te Te Te Te Mg Mg Te Te Te Te Mg Mg Te Te Te Te Mg Mg Te Te Te Te Mg Mg Te Te Te Te Mg Mg Te Te Te Te Mg Mg Te Te Te Te Mg Mg Te Te Te Te Mg Mg Te Te Te Te Mg Mg Te Te Te Te Mg Mg Te Te Te Te Mg Mg Te Te Te Te Mg Mg Te Te Te Te Mg Mg Te Te Te Te Mg Mg Te Te Te Te Mg Mg Te Te Mg Sr Mg Sr Mg Sr Mg Sr Mg Sr Mg Sr Mg Sr Mg Sr Mg Sr Mg Sr Mg Sr Mg Sr Mg Sr Mg Sr Mg Sr Mg Sr Mg Sr Mg Sr Mg Sr Mg Sr Mg Sr Mg Sr Mg Sr Mg Sr Mg Sr", "substrate_atoms": 126, "positions_from_the_learned_potential_A": [[-9.73, 6.11, 7.45], [-0.82, 9.63, 7.44], [-7.18, 7.02, 8.52], [-3.38, 10.53, 8.52], [-4.32, 7.76, 8.97], [-6.24, 11.29, 8.97], [-2.7, 11.39, 11.11], [-0.83, 7.88, 11.11], [-7.0, 10.59, 11.79], [-3.57, 7.07, 11.79], [-4.32, 9.77, 12.63], [-6.25, 13.29, 12.63], [-9.77, 6.25, 14.56], [-0.8, 9.77, 14.56], [-7.04, 7.04, 15.36], [-3.52, 10.56, 15.36], [-4.32, 7.84, 16.15], [-6.25, 11.36, 16.15], [-2.72, 11.36, 18.08], [-0.8, 7.84, 18.08], [-7.04, 10.56, 18.88], [-3.52, 7.04, 18.88], [-4.32, 9.77, 19.68], [-6.25, 13.29, 19.68], [-9.77, 6.25, 21.6], [-0.8, 9.77, 21.6], [-7.04, 7.04, 22.4], [-3.52, 10.56, 22.4], [-4.32, 7.84, 23.2], [-6.25, 11.36, 23.2], [-2.72, 11.36, 25.12], [-0.8, 7.84, 25.12], [-7.08, 10.56, 25.93], [-3.5, 7.06, 25.92], [-4.34, 9.78, 26.71], [-6.24, 13.28, 26.71], [-10.19, 6.46, 28.8], [-0.47, 9.93, 28.75], [-7.52, 7.13, 29.04], [-3.1, 10.75, 29.07], [-4.02, 10.33, 31.82], [-13.85, 7.03, 31.72], [4.35, 6.11, 7.45], [-7.87, 9.63, 7.44], [6.91, 7.02, 8.52], [-10.43, 10.53, 8.52], [-11.36, 7.76, 8.97], [0.8, 4.24, 8.97], [4.34, 4.35, 11.11], [-7.87, 7.88, 11.11], [0.04, 3.55, 11.79], [-10.61, 7.07, 11.79], [2.72, 2.72, 12.63], [0.8, 6.25, 12.63], [4.32, 6.25, 14.56], [-7.84, 9.77, 14.56], [0.0, 0.0, 15.36], [3.52, 3.52, 15.36], [-11.36, 7.84, 16.15], [0.8, 4.32, 16.15], [4.32, 4.32, 18.08], [-7.84, 7.84, 18.08], [-0.0, 3.52, 18.88], [-10.56, 7.04, 18.88], [2.72, 2.72, 19.68], [0.8, 6.25, 19.68], [4.32, 6.25, 21.6], [-7.84, 9.77, 21.6], [0.0, 0.0, 22.4], [3.52, 3.52, 22.4], [-11.36, 7.84, 23.2], [0.8, 4.32, 23.2], [4.32, 4.32, 25.12], [-7.84, 7.84, 25.12], [-0.02, 3.53, 25.86], [-10.53, 7.04, 25.93], [-11.37, 9.75, 26.68], [0.83, 6.24, 26.68], [3.83, 6.5, 29.02], [-7.46, 9.9, 28.77], [6.44, 7.29, 28.92], [-10.1, 10.81, 28.96], [-10.73, 10.13, 31.76], [0.11, 6.61, 31.75], [-2.69, 6.11, 7.45], [-0.82, 2.59, 7.44], [-0.14, 7.02, 8.52], [-3.38, 3.49, 8.52], [2.73, 7.76, 8.97], [-6.24, 4.24, 8.97], [-2.7, 4.35, 11.11], [-0.83, 0.83, 11.11], [-7.0, 3.55, 11.79], [3.48, 7.07, 11.79], [-4.32, 2.72, 12.63], [-6.25, 6.25, 12.63], [-2.72, 6.25, 14.56], [-0.8, 2.72, 14.56], [-0.0, 7.04, 15.36], [-3.52, 3.52, 15.36], [2.72, 7.84, 16.15], [-6.25, 4.32, 16.15], [-2.72, 4.32, 18.08], [-0.8, 0.8, 18.08], [-7.04, 3.52, 18.88], [3.52, 7.04, 18.88], [-4.32, 2.72, 19.68], [-6.25, 6.25, 19.68], [-2.72, 6.25, 21.6], [-0.8, 2.72, 21.6], [-0.0, 7.04, 22.4], [-3.52, 3.52, 22.4], [2.72, 7.84, 23.2], [-6.25, 4.32, 23.2], [-2.72, 4.32, 25.12], [-0.8, 0.8, 25.12], [-0.03, 10.56, 25.91], [3.61, 7.02, 26.1], [-4.33, 2.71, 26.71], [-6.24, 6.23, 26.7], [-3.18, 6.51, 28.79], [-0.35, 2.98, 28.65], [-0.5, 7.15, 28.97], [-2.95, 3.76, 28.93], [-3.28, 3.32, 31.78], [-6.86, 6.3, 31.79], [-3.67, 7.94, 42.96], [-6.08, 5.52, 42.13], [-7.06, 8.77, 41.09], [-3.78, 7.82, 39.66], [-6.14, 5.45, 38.52], [-7.12, 8.69, 37.38], [-3.86, 7.69, 35.83], [-6.23, 5.17, 34.93], [-7.1, 8.23, 34.01], [-3.54, 6.97, 31.9], [-7.89, 12.16, 42.96], [-10.31, 9.74, 42.13], [2.8, 5.95, 41.09], [-8.01, 12.05, 39.66], [-10.37, 9.68, 38.52], [2.7, 5.86, 37.22], [-8.04, 12.29, 36.08], [-10.25, 9.7, 34.97], [2.25, 5.32, 33.56], [-7.53, 10.98, 31.71], [-9.3, 6.53, 42.96], [-4.68, 11.15, 42.13], [-12.69, 7.36, 41.09], [-9.41, 6.41, 39.66], [-4.74, 11.09, 38.52], [-12.7, 7.36, 37.56], [-9.55, 6.31, 35.86], [-5.06, 11.04, 34.96], [-12.99, 7.5, 34.39], [-10.32, 6.64, 31.95], [1.97, 9.35, 42.96], [-0.45, 6.93, 42.13], [-1.42, 10.18, 41.09], [1.86, 9.23, 39.66], [-0.51, 6.86, 38.52], [-1.49, 10.11, 37.38], [2.08, 9.23, 36.11], [-0.46, 6.97, 34.94], [-2.03, 10.11, 34.04], [0.62, 9.87, 31.66], [0.56, 3.71, 42.96], [-1.86, 1.29, 42.13], [-2.83, 4.54, 41.09], [0.45, 3.6, 39.66], [-1.92, 1.23, 38.52], [-2.83, 4.54, 37.57], [0.15, 3.31, 35.7], [4.69, 7.86, 33.88], [-2.74, 4.3, 34.39], [0.06, 3.29, 31.73]], "relaxed_positions_A": [[-9.73, 6.11, 7.45], [-0.82, 9.63, 7.44], [-7.18, 7.02, 8.52], [-3.38, 10.53, 8.52], [-4.32, 7.76, 8.97], [-6.24, 11.29, 8.97], [-2.7, 11.39, 11.11], [-0.83, 7.88, 11.11], [-7.0, 10.59, 11.79], [-3.57, 7.07, 11.79], [-4.32, 9.77, 12.63], [-6.25, 13.29, 12.63], [-9.77, 6.25, 14.56], [-0.8, 9.77, 14.56], [-7.04, 7.04, 15.36], [-3.52, 10.56, 15.36], [-4.32, 7.84, 16.15], [-6.25, 11.36, 16.15], [-2.72, 11.36, 18.08], [-0.8, 7.84, 18.08], [-7.04, 10.56, 18.88], [-3.52, 7.04, 18.88], [-4.32, 9.77, 19.68], [-6.25, 13.29, 19.68], [-9.77, 6.25, 21.6], [-0.8, 9.77, 21.6], [-7.04, 7.04, 22.4], [-3.52, 10.56, 22.4], [-4.32, 7.84, 23.2], [-6.25, 11.36, 23.2], [-2.72, 11.36, 25.12], [-0.8, 7.84, 25.12], [-7.08, 10.56, 25.97], [-3.5, 7.05, 25.95], [-4.33, 9.78, 26.71], [-6.25, 13.3, 26.72], [-10.18, 6.46, 28.8], [-0.47, 9.92, 28.76], [-7.51, 7.13, 29.07], [-3.1, 10.75, 29.09], [-4.0, 10.33, 31.81], [-13.83, 7.03, 31.68], [4.35, 6.11, 7.45], [-7.87, 9.63, 7.44], [6.91, 7.02, 8.52], [-10.43, 10.53, 8.52], [-11.36, 7.76, 8.97], [0.8, 4.24, 8.97], [4.34, 4.35, 11.11], [-7.87, 7.88, 11.11], [0.04, 3.55, 11.79], [-10.61, 7.07, 11.79], [2.72, 2.72, 12.63], [0.8, 6.25, 12.63], [4.32, 6.25, 14.56], [-7.84, 9.77, 14.56], [0.0, 0.0, 15.36], [3.52, 3.52, 15.36], [-11.36, 7.84, 16.15], [0.8, 4.32, 16.15], [4.32, 4.32, 18.08], [-7.84, 7.84, 18.08], [0.0, 3.52, 18.88], [-10.56, 7.04, 18.88], [2.72, 2.72, 19.68], [0.8, 6.25, 19.68], [4.32, 6.25, 21.6], [-7.84, 9.77, 21.6], [0.0, 0.0, 22.4], [3.52, 3.52, 22.4], [-11.36, 7.84, 23.2], [0.8, 4.32, 23.2], [4.32, 4.32, 25.12], [-7.84, 7.84, 25.12], [-0.01, 3.52, 25.89], [-10.53, 7.03, 25.97], [-11.36, 9.75, 26.68], [0.82, 6.25, 26.68], [3.81, 6.5, 28.98], [-7.46, 9.9, 28.79], [6.42, 7.3, 28.96], [-10.11, 10.79, 28.99], [-10.7, 10.14, 31.76], [0.07, 6.6, 31.75], [-2.69, 6.11, 7.45], [-0.82, 2.59, 7.44], [-0.14, 7.02, 8.52], [-3.38, 3.49, 8.52], [2.73, 7.76, 8.97], [-6.24, 4.24, 8.97], [-2.7, 4.35, 11.11], [-0.83, 0.83, 11.11], [-7.0, 3.55, 11.79], [3.48, 7.07, 11.79], [-4.32, 2.72, 12.63], [-6.25, 6.25, 12.63], [-2.72, 6.25, 14.56], [-0.8, 2.72, 14.56], [0.0, 7.04, 15.36], [-3.52, 3.52, 15.36], [2.72, 7.84, 16.15], [-6.25, 4.32, 16.15], [-2.72, 4.32, 18.08], [-0.8, 0.8, 18.08], [-7.04, 3.52, 18.88], [3.52, 7.04, 18.88], [-4.32, 2.72, 19.68], [-6.25, 6.25, 19.68], [-2.72, 6.25, 21.6], [-0.8, 2.72, 21.6], [0.0, 7.04, 22.4], [-3.52, 3.52, 22.4], [2.72, 7.84, 23.2], [-6.25, 4.32, 23.2], [-2.72, 4.32, 25.12], [-0.8, 0.8, 25.12], [-0.03, 10.55, 25.95], [3.61, 7.01, 26.12], [-4.31, 2.72, 26.71], [-6.25, 6.24, 26.69], [-3.19, 6.51, 28.78], [-0.34, 2.99, 28.65], [-0.51, 7.14, 29.0], [-2.94, 3.77, 28.95], [-3.26, 3.3, 31.75], [-6.85, 6.29, 31.78], [-3.69, 7.94, 42.99], [-6.1, 5.52, 42.16], [-7.07, 8.77, 41.12], [-3.8, 7.82, 39.7], [-6.16, 5.46, 38.55], [-7.15, 8.7, 37.43], [-3.87, 7.68, 35.83], [-6.25, 5.18, 34.98], [-7.13, 8.21, 34.07], [-3.54, 6.97, 31.94], [-7.91, 12.16, 42.99], [-10.33, 9.74, 42.16], [2.79, 5.95, 41.12], [-8.02, 12.05, 39.7], [-10.39, 9.68, 38.55], [2.68, 5.84, 37.26], [-8.04, 12.27, 36.08], [-10.29, 9.69, 35.01], [2.25, 5.32, 33.61], [-7.48, 10.96, 31.77], [-9.32, 6.53, 42.99], [-4.69, 11.15, 42.16], [-12.71, 7.36, 41.12], [-9.43, 6.41, 39.7], [-4.75, 11.09, 38.55], [-12.69, 7.35, 37.59], [-9.56, 6.31, 35.87], [-5.03, 11.0, 35.01], [-13.0, 7.4, 34.38], [-10.31, 6.64, 31.98], [1.95, 9.35, 42.99], [-0.47, 6.93, 42.16], [-1.44, 10.18, 41.12], [1.84, 9.23, 39.7], [-0.53, 6.86, 38.55], [-1.49, 10.1, 37.42], [2.08, 9.23, 36.12], [-0.46, 6.95, 34.98], [-2.02, 10.07, 34.07], [0.64, 9.86, 31.69], [0.54, 3.71, 42.99], [-1.87, 1.29, 42.16], [-2.85, 4.54, 41.12], [0.43, 3.6, 39.7], [-1.93, 1.23, 38.55], [-2.85, 4.56, 37.6], [0.17, 3.33, 35.68], [4.72, 7.87, 33.95], [-2.79, 4.28, 34.39], [0.08, 3.28, 31.76]], "largest_force_eV_per_A": 0.073}, "notes_on_the_results": {"warnings": ["The joined cell has rearranged, moving an atom of Te in MgTe₂ by 3.1 Å and an atom of Sr in SrMg by 1.6 Å, and another search could end elsewhere.", "The crystals have begun to react or mix, and the values include that. These atoms have lost at least half of their shortest bonds to their own crystal, and are bonded to the other: 1 Te of MgTe₂ (from Te to Mg), 5 Te of MgTe₂ (from Mg to Mg) and 2 Sr of SrMg (from Mg to Te).", "In the joined cell, through much of the slab of SrMg, some distances between neighbours have changed by about 0.5 Å beyond any strain, so it may no longer have the structure that is named."]}, "run_times": ["structure search with the learned potential PET-MAD and D3 (176 atoms): 378 s on 16 vCPUs (AMD EPYC).", "r²SCAN+rVV10 potentials and edges of a bulk crystal in our DFT code (12 atoms): 6 s on 16 vCPUs (AMD EPYC).", "HSE06 band edges of a bulk crystal in our DFT code (12 atoms): 18 s on 16 vCPUs (AMD EPYC).", "r²SCAN+rVV10 relaxation of a slab in our DFT code, 5 runs (50 to 176 atoms): 51 to 997 s each on 16 vCPUs (AMD EPYC, Intel Xeon).", "r²SCAN+rVV10 single point of a slab in our DFT code, 5 runs (50 to 176 atoms): 44 to 659 s each on 16 vCPUs (AMD EPYC, Intel Xeon)."]}